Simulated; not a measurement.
{"formula": "LaNi4Ge2", "space_group": "I4/mcm", "property": "plasma frequency and Fermi velocity", "method": {"name": "r²SCAN", "program": "The DFT code and BoltzTraP2 26.3.1", "known_error": "In our tests on 28 metals, its plasma frequencies missed the measured ones by 13% in the median and were mostly too high, most of all in the magnets Fe and FeSn, at 1.7 and 2.6 times the measured."}, "notes": ["BoltzTraP2 interpolated the bands from 641 irreducible k-points. The sums over the Fermi surface are at 300 K, without spin–orbit coupling. The plasma frequency is Drude's, unscreened. All electrons are taken to have one mean free path λ, which isn't calculated. Correlations that make electrons heavier are left out."], "structure": {"cell": {"a": 7.421, "c": 7.443}, "sites": [["La", "4a", 0, 0, 0.25], ["Ni", "16l", 0.1392, 0.6392, 0.1601], ["Ge", "8h", 0.3426, 0.8426, 0]], "relaxed_in": "r²SCAN", "starting_structure": "a guess, made by putting other elements into another crystal's structure, and relaxing or resizing it with learned potentials"}, "values": {"plasma_frequency_eV": 3.34, "rms_fermi_velocity_1e5_m_per_s": 3.44, "resistivity_times_mean_free_path_1e-16_ohm_m2": 15.9, "lowest_plasma_frequency_eV": 2.98, "highest_plasma_frequency_eV": 3.96, "resistivity_times_mean_free_path_along_best_axis_1e-16_ohm_m2": 11.7, "resistivity_times_mean_free_path_along_worst_axis_1e-16_ohm_m2": 19.4}, "ground_state": {"method": "r²SCAN", "program": "dft", "energy_above_hull_meV_per_atom": 49, "magnetic_order": "none"}, "notes_on_the_results": {"notes": ["The plasma frequency is 2.98 eV in the ab plane and 3.96 along c, with a root mean square of 3.34. On their own k-mesh, these sums have 0.53 states per eV and atom at the Fermi level.", "The resistivity times λ is 19.4 × 10⁻¹⁶ Ω m² in the ab plane and 11.7 along c, with a harmonic mean of 15.9."]}, "run_times": {"this_property": ["r²SCAN single point with band energies (14 atoms, 6×6×6 k-mesh, bands at 40 k-points): 27 s on 4 vCPUs (Intel Xeon).", "r²SCAN single point with band energies, 6 runs (14 atoms, 6×6×6 k-mesh): from 11 s (bands at 102 k-points) to 48 s (bands at 641 k-points) on 16 vCPUs (Intel Xeon), summing to 3.0 min.", "BoltzTraP2, band interpolation and Boltzmann transport, 4 runs (14 atoms): from 2 s (7 bands, 40 irreducible k-points) to 5 s (8 bands, 641 irreducible k-points) on 4 vCPUs (AMD EPYC), summing to 13 s.", "Together these used 51 vCPU-minutes."]}}